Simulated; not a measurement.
{"property": "local vibrational modes of a defect", "host": "monoclinic HfO₂", "formula": "HfO2", "defect": "C on a site of O paired with W on a site of Hf", "symbol": "C_O–W_Hf", "charge": "-2", "space_group_of_the_host": "P2_1/c", "series": ["Local modes of C on a site of O paired with another defect, in monoclinic HfO₂", "Local modes of C_O–W_Hf in monoclinic HfO₂, by charge", "Local modes of C_O–W_Hf(-2) across hosts"], "method": "Every value is calculated by DFT, and not measured, in the plane-wave PAW program VASP 6.6.1, and is in the meta-GGA r²SCAN unless it's under another method's name. The cell has 96 sites, on the lattice of r²SCAN in our DFT code, with one mean-value k-point, a cutoff of 500 eV and the PAW files C_GW_new, Hf_sv_GW, O_GW_new and W_sv_GW. Its charge has a uniform background, and its forces no correction for that. Each run began with a rough one in PBEsol, from neutral atoms, whose mismatch in charge can set off a BRMIX warning there. The form and spin that it starts from were the lowest at this charge in HSE06, in a search of many sites, shapes and spins in our DFT code, on an earlier build, in which this charge is stable for some Fermi levels. That leaves out states whose carrier spreads into the host's bands. Such a search misses a lower form in about 4% of cases. r²SCAN relaxed that start, and moved the light atom (C#1) by ±0.02 Å along three axes. The other force constants began as the perfect supercell's in r²SCAN, with guessed springs for new bonds. Those that a local mode needs were then calculated, by further moves along it, until at least 95% of it lay along calculated moves. That analysis is by our own code. To compare methods, the screened hybrid HSE06 and the GGAs PBEsol and RPBE were each set to relax the defect in that cell, and to move it there along the highest of those modes, up to three (only the highest of a degenerate set), allowing for a small change in their shape. As a check, r²SCAN did the same in a larger cell, of 144 sites. All keep that one lattice. Each method's own would change its values. There is no dispersion term, spin–orbit coupling, temperature or zero-point expansion of the lattice.", "lab_check": "For modes of heavier atoms, r²SCAN passed a check against 45 measured lines in semiconductors, with none in an oxide. It found no mode for one. Its harmonic values of the rest were 2.0% off on average and 9% at worst, and its changes between defects in one host were 8% off, with the right sign in 269 of the 270 that were over 3%. HSE06 was about 2% off, and PBEsol and RPBE 3 to 4% too low. Over both H and heavier atoms, 45 isotope shifts were 4.6% off. Most of the measured lines were read in abstracts, reviews and tables, and no mode in a gap of the host's bands was among them.", "known_error": "In 95 defects in oxides, nitrides and other crystals with wide gaps, a cell of about twice this size changed local modes by 0.5% on average and 2.6% at most, but for one that relaxed otherwise. A 2×2×2 k-mesh changed those of about 120 defects by 0.2% on average and 3% at most. Harder PAW files at 950 eV changed 115 defects' modes by 0.5% on average and 7% at most. Moving every atom changed three defects' by at most 0.2%. A mode near a band's edge can count as local in one cell and not in another, and one can be missed if it's weakly localised, above all in a gap, or if it lies mostly on a displaced neighbour. Under 1,000 cm⁻¹ HSE06's values, which come from its forces, are now and then rough. ", "definitions": "A local mode here lies outside the perfect crystal's phonon bands (over 1% above their top, or in a gap and 2.5% clear of them), and has at least 30% of its kinetic energy on the light atoms and their neighbours. The defect's other atoms may have modes of their own, which are given apart, and only where they were calculated and lie over 2% above the bands. The point group is that of the atoms within about 3 Å of the defect, to 0.05 Å. Modes that it makes degenerate are given as one, at their mean, since the cell's shape and its k-points can split them, and can lower the point group too. Wavenumbers are harmonic unless they're called anharmonic, and are for each element's commonest isotope. Whether a mode shows in infrared absorption or Raman scattering isn't calculated. A light atom's force constants and own wavenumbers are with every other atom held, along its three principal axes, and aren't lines of a spectrum. Its quartiles are those of the wavenumbers among which its kinetic energy along that axis is shared once all atoms move. Inside the host's bands these are rough, since they rest mostly on the perfect crystal's force constants, and are no sharp lines. A small v is a vacancy.", "structure_in_r²SCAN": {"shape": "One W lies on a 7-fold site of Hf, with 1 C at 2.02 Å and 6 O at 2.07 to 2.23 Å. One C lies on a 4-fold site of O, with 1 W at 2.02 Å, 3 Hf at 2.10 to 2.18 Å and 3 O at 2.67 to 2.71 Å. Those two atoms are 2.02 Å apart.", "point_group": "C1", "atoms_Å": {"C#1": "0.000 0.000 0.000", "W#2": "0.866 -1.481 -1.066", "Hf#3": "0.499 1.455 1.431", "Hf#4": "-1.169 0.999 -1.536", "Hf#5": "-1.618 -1.060 0.997"}, "largest_force_left_eV/Å": 0.005}, "electrons_in_r²SCAN": {"net_spin_μB": 2, "moments_in_the_atoms'_spheres_μB": {"W#2": 1.37, "Hf#3": 0.09, "Hf#4": 0.06, "Hf#5": 0.05}, "least_gap_within_one_spin_at_the_k_point_eV": 1.37, "energies_of_other_net_spins_above_it_unrelaxed_eV": {"0 μB, with every electron paired (opposed spins weren't tried, and may lie lower)": 0.79, "4 μB": 3.2}}, "top_of_the_host's_phonon_bands_in_r²SCAN": "820 cm⁻¹, from the force constants of a perfect cell of 144 sites. Those lack the long-range field of the longest longitudinal optical waves, which may lie higher, or in a gap. Without that field a gap among the optical bands can also close, and a mode in it then isn't listed.", "local_modes": [{"r²SCAN_wavenumber_cm⁻¹": 860, "degeneracy": 1, "lies": "5% above the host's phonon bands, but so near them that the longest longitudinal optical waves, which the cell lacks, may reach it", "shares_of_its_kinetic_energy": {"C#1": 0.82}, "moves_for_a_longest_of_1": {"C#1": "-0.05 -0.72 -0.69"}, "changes_of_bonds_with_those_moves": {"C#1–W#2": -0.89, "C#1–Hf#3": 1.0, "C#1–Hf#4": -0.19}, "isotopes_in_r²SCAN": [{"change": "¹³C in place of ¹²C at C#1", "wavenumber_cm⁻¹": 833, "shift_cm⁻¹": -27.1}], "by_method_cm⁻¹": {"r²SCAN": 860, "HSE06": 865, "PBEsol": 832, "RPBE": 856, "r²SCAN in the larger cell": 857}, "methods'_range_as_%_of_their_mean": 3.8}], "light_atoms_in_r²SCAN": [{"atom": "C#1", "neighbours_Å": {"W#2": 2.02, "Hf#3": 2.101, "Hf#4": 2.173, "Hf#5": 2.176}, "principal_axes": [{"axis": "0.04 0.73 0.68", "force_constant_eV/Å²": 29.5, "own_wavenumber_cm⁻¹": 818, "quartiles_cm⁻¹": [860, 860, 860]}, {"axis": "-0.39 0.64 -0.67", "force_constant_eV/Å²": 17.8, "own_wavenumber_cm⁻¹": 634, "quartiles_cm⁻¹": [610, 620, 700]}, {"axis": "0.92 0.24 -0.31", "force_constant_eV/Å²": 14.7, "own_wavenumber_cm⁻¹": 578, "quartiles_cm⁻¹": [500, 590, 640]}]}], "bonds_by_method_Å": {"C#1–W#2": {"r²SCAN": 2.02, "HSE06": 2.035, "PBEsol": 1.994, "RPBE": 1.999, "r²SCAN in the larger cell": 2.022}}, "host_crystal": {"primitive_cell_Å": ["5.1136 0.0000 -0.0068", "0.0000 5.1816 0.0000", "-0.8647 0.0000 5.2237"], "supercell_matrices": {"96 sites": [[0, 0, -2], [2, 0, 1], [-1, -2, 0]]}}, "run_times": ["r²SCAN relaxation, force constants and local modes, in VASP, in the small cell (96 atoms): 2,387 s on 32 vCPUs (Intel Xeon).", "HSE06 relaxation and displacements, in VASP, in the small cell (96 atoms): 11,616 s on 32 vCPUs (AMD EPYC).", "PBEsol relaxation and displacements, in VASP, in the small cell (96 atoms): 1,426 s on 32 vCPUs (AMD EPYC).", "RPBE relaxation and displacements, in VASP, in the small cell (96 atoms): 2,010 s on 32 vCPUs (AMD EPYC).", "r²SCAN relaxation and displacements, in VASP, in the main cell (144 atoms): 3,025 s on 32 vCPUs (AMD EPYC).", "r²SCAN single point at another spin, in VASP, in the small cell, begun again by direct minimisation as density mixing had failed (96 atoms): 1,192 s on 16 vCPUs (Intel Xeon).", "r²SCAN single point at another spin, in VASP, in the small cell (96 atoms): 309 s on 32 vCPUs (AMD EPYC)."]}